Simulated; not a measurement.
{"formula": "Ba7Al(BO3)6", "space_group": "R-3", "property": "band gap", "method": {"name": "HSE06, without phonons or spin–orbit coupling", "program": "dft", "known_error": "In our tests HSE06 and r²SCAN disagreed on which magnets are half-metals, as on Co₂MnSi and Co₂FeSi, and we have no test of one spin's gap against measurement."}, "notes": ["HSE06 exaggerates a metal's splitting of the spins, and can make a half-metal of one that really has no such gap, or no moments.", "The calculation keeps the crystal's symmetry, so it could miss a gap that needs orbitals or charges to order, or atoms to pair.", "The remaining notes are on the crystal's structure and ground state.", "Without a U, r²SCAN can turn an insulating oxide or halide with moments into a metal.", "r²SCAN can give a metal moments that are too large, or that the real one lacks, and can choose the wrong order."], "caution": "The crystal's structure or ground state is in some doubt; see the notes after the results.", "values": {"band_gap_eV": 0.0, "gap_of_one_spin_eV": 6.4}, "structure": {"cell": {"a": 13.037, "c": 9.512}, "sites": [["Ba", "3a", 0, 0, 0], ["Ba", "18f", 0.0424, 0.4725, 0.2984], ["Al", "3b", 0, 0, 0.5], ["B", "18f", 0.0587, 0.1884, 0.2575], ["O", "18f", 0.0087, 0.2535, 0.2116], ["O", "18f", 0.0351, 0.1396, 0.3917], ["O", "18f", 0.0382, 0.8637, 0.1727]], "relaxed_in": "r²SCAN", "starting_structure": "a guess, made by putting other elements into another crystal's structure, and relaxing or resizing it with learned potentials"}, "ground_state": {"method": "r²SCAN", "program": "dft", "energy_above_hull_meV_per_atom": 11, "band_gap_eV": 0.0, "magnetic_order": "ferromagnetic", "kind_of_order_is_decided_in_this_method": false}, "notes_on_the_results": {"notes": ["It is a half-metal in HSE06: the majority spin has a gap of 6.40 eV, with the Fermi level about 0.5 eV above the gap's lower edge.", "In r²SCAN it is a half-metal too.", "The remaining notes are on the crystal's structure and ground state.", "The magnetic order is undecided, since no order with opposed spins was tried.", "The ground state's Fermi level lies less than 0.1 eV below a gap of about 5.1 eV, with 1 hole between them for every 32 atoms. A functional without exact exchange, or a high symmetry, can spread out a carrier that the real crystal traps."]}, "run_times": {"this_property": ["HSE06 single point with band energies (32 atoms, 28 k-points, bands at 7 k-points, spin-polarised): 12 min on 16 vCPUs (AMD EPYC)."]}}